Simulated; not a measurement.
{"formula": "Nb2Ni2GeSi", "space_group": "Pmc2_1", "property": "Bader charges", "method": {"name": "r²SCAN, with Bader's analysis of the density", "program": "our DFT code", "known_error": "In our tests on over 100 crystals, our DFT code's and VASP's mean charges of an element differed by 0.01 e in the median, and by about 0.3 e at most, in perchlorates, where our DFT code's match a calculation with all the electrons."}, "notes": ["A Bader charge is not an oxidation state: in a salt it's usually smaller, and in an alloy it also counts how the atoms share the space.", "Our own script averages the atoms' charges, and gives any maximum of the density on a bond between two like atoms of a non-metal or metalloid to those atoms.", "Electrons between the atoms, as in an electride, count as an atom's unless the density has a maximum there."], "values": {"mean_charges_e": {"Nb": 1.13, "Ni": -0.54, "Ge": -0.74, "Si": -0.45}, "mean_basin_volumes_Å3": {"Nb": 14.0, "Ni": 12.5, "Ge": 15.6, "Si": 13.9}}, "structure": {"cell": {"a": 3.707, "b": 7.119, "c": 6.26}, "sites": [["Nb", "2a", 0, 0.0724, 0], ["Nb", "2b", 0.5, 0.4239, 0.037], ["Ni", "2a", 0, 0.3108, 0.36], ["Ni", "2b", 0.5, 0.1743, 0.6688], ["Ge", "2a", 0, 0.3676, 0.7359], ["Si", "2b", 0.5, 0.1336, 0.2981]], "relaxed_in": "r²SCAN", "starting_structure": "a guess, made by putting other elements into another crystal's structure, and relaxing or resizing it with learned potentials"}, "ground_state": {"method": "r²SCAN", "program": "our DFT code", "energy_above_hull_meV_per_atom": 0, "magnetic_order": "none"}, "run_times": {"this_property": ["Our DFT code, r²SCAN single point with Bader charges (12 atoms, 540 k-points): 89 s on 4 vCPUs (AMD EPYC)."]}}